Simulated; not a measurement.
{"series": "Adsorption of SiH2(NEt2)2 on metals with adsorbed O", "what_changes": "the metal, with its usual cover of O", "about": "These values are gathered from the members' own records, and the series may have further members that aren't given here. A pair of members is compared in the methods that have both. The methods disagree on it if two put it in opposite orders, each by more than any stated margin, and it's otherwise too close to tell if one is within that margin. Signs are counted likewise. A percentage is null where the mean size is within the margin. Agreement between methods doesn't show that they're right.", "quantities": [{"quantity": "adsorption energy, in eV", "methods_and_checks": ["Plane-wave PAW DFT, with one adsorbate in a periodic slab's cell. A learned potential proposed the poses, r²SCAN+rVV10 relaxed the best, and the other functionals took its lowest structure, which they relaxed again on metals and left as it was elsewhere, so another form may be lower in them. Each value is for the lowest structure found in which the adsorbate stays whole, counted from the clean slab and the free adsorbate, and is negative for binding. A member that reacted in every start, or in effect in its lowest structure, is missing. Reactions weren't searched for and no barrier was calculated, so a member with no remark on a lower product may be only metastable too. Members can also differ in their cell, as each one's coverage shows, and unlike surfaces in their slab's thickness and in how fully they're ended."], "members": [{"member": "Mo(110), with half a layer of O in threefold hollows (2×1)", "note": "0.6 per nm²; H bonded to the surface's Mo at 1.94 Å; the search also met a lower product of a reaction, at -2.46 eV in r²SCAN+rVV10; its class is unchecked against measurements", "r²SCAN+rVV10": -1.46, "rev-vdW-DF2": -1.26, "vdW-DF2": -0.98}, {"member": "Ru(0001), with a quarter layer of O in hcp hollows (2×2)", "note": "0.6 per nm²; Si bonded to the surface's Ru at 2.31 Å, with 1 Si–H bond much stretched, with 1 Ru–O bond of the slab opened; the search also met a lower product of a reaction, at -3.48 eV in r²SCAN+rVV10; its class is unchecked against measurements; its own record has a doubt", "r²SCAN+rVV10": -2.54, "rev-vdW-DF2": -2.15, "vdW-DF2": -0.99}, {"member": "W(110), with half a layer of O in threefold hollows (2×1)", "note": "0.6 per nm²; Si bonded to the surface's W at 2.57 Å; the search also met a lower product of a reaction, at -2.27 eV in r²SCAN+rVV10; its class is unchecked against measurements", "r²SCAN+rVV10": -1.8, "rev-vdW-DF2": -1.48, "vdW-DF2": -0.47}], "agreement": {"margin": 0.05, "all methods": {"on_each_member's_sign": {"agree": 3, "disagree": 0}, "on_each_pair's_order": {"agree": 1, "disagree": 1, "too_close_to_tell": 1}}, "rev-vdW-DF2 against r²SCAN+rVV10": {"on_each_member's_sign": {"agree": 3, "disagree": 0}, "on_each_pair's_order": {"agree": 3, "disagree": 0}, "mean_difference": 0.303, "mean_absolute_difference_as_percent_of_the_mean_size": 15.7, "mean_absolute_difference_in_changes_between_members_as_percent_of_their_mean_size": 17.6}, "vdW-DF2 against r²SCAN+rVV10": {"on_each_member's_sign": {"agree": 3, "disagree": 0}, "on_each_pair's_order": {"agree": 1, "disagree": 1, "too_close_to_tell": 1}, "mean_difference": 1.12, "mean_absolute_difference_as_percent_of_the_mean_size": 57.9, "mean_absolute_difference_in_changes_between_members_as_percent_of_their_mean_size": 99.1}}}]}